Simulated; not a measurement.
{"material": "P6₃mc ZnO(11-20) on I4/mmm RbAgO(101)", "family": "junctions of semiconductors and insulators", "design": {"substrate": "RbAgO", "film": "ZnO", "fit": 1}, "method": "One abrupt interface between two stoichiometric slabs in vacuum, at 0 K, with the film strained to the substrate. Indices are on the axes of each space group's standard setting. Each crystal was relaxed beforehand in r²SCAN+rVV10 in VASP. The learned potential PET-MAD ranked its faces and endings, and with D3 chose the arrangement, and but for magnetic metals and some other magnets set the film's thinning and inner displacements and each slab's far face, which DFT holds as they are. r²SCAN+rVV10 in our DFT code (PAW, 480 eV, dipole correction) relaxed up to 6 Å on each side of the interface, and the same atoms of each slab alone, for up to three pairs of endings. The values are those of the pair with the highest work of separation less the cost of its two cuts, which is the potential's less what the bare slabs gain in DFT. Band edges are those of the unstrained bulk crystals in HSE06, plus any spin–orbit shift from r²SCAN in VASP, lined up by the atoms' potentials in each slab's middle, and followed to the interface along any field there.", "check_against_measurements": {"summary": "The valence offsets were compared with published measurements on 103 pairs, whatever face was measured, and the conduction offsets on 40, many of them derived from measured gaps. They were 0.91 and 0.93 eV off (root mean square). Half of the valence offsets were within 0.38 eV, but 19 missed by over 1 eV, and the worst by 3.9 eV. Sorted afterwards, those with a face that is said to be made neutral by a partly filled plane, or with a warning of a field, did no better than predicting no change, and those with a gap of over 6 eV were about 1.2 eV off. The work and the dipole are unchecked. About a fifth of the library was added after this comparison: most of its magnets, ordered alloys and semimetals, every crystal of over 24 atoms, and those with Pr, Nd or a noble gas.", "properties": {"valence offset": {"bar": "missed, with a mean error in a change of 0.92 eV, against a bar of 0.35 and 1.76 for predicting no change", "least_change_taken_as_resolved": "0.95 eV"}, "conduction offset": {"bar": "missed, with a mean error in a change of 0.70 eV, against a bar of 0.35 and 1.42 for predicting no change", "least_change_taken_as_resolved": "0.95 eV"}}}, "known_limit": "Our DFT code often warns that a k-mesh, which is shifted off Γ, lacks the crystal's symmetry. For 107 bulk crystals with that warning, the HSE06 gaps were within 0.1 eV of VASP's. Its effect on the slabs is untested.", "warnings": ["Nothing tests how far the two crystals would react in time, or whether this interface could be grown. Other faces, endings or oxygen contents can give very different values."], "caution": "Some of these results are doubtful; see the notes after them.", "substrate": {"formula": "RbAgO", "space_group": "I4/mmm", "lattice_lengths_A": [9.968, 9.968, 5.746], "face": "(101)", "cells_in_the_ending": 1, "outer_planes_before_relaxing": "Rb, O at 1.0 Å, RbAg₂ at 1.7 Å, O₂ at 2.5 Å (the cut goes through a plane of Rb₂, and leaves it partly filled, with Rb)", "on_the_relaxed_bare_face": "each element's outermost atom lies at a depth of 0.0 Å for Rb, 1.0 Å for O and 1.6 Å for Ag", "hse06_gap_eV": 2.88, "r2scan_rvv10_gap_without_spin_orbit_coupling_eV": 1.83, "spin_orbit_coupling_included": true, "bare_ionisation_energy_eV": 3.54, "bare_electron_affinity_eV": 0.66}, "film": {"formula": "ZnO", "space_group": "P6_3mc", "lattice_lengths_A": [3.232, 3.232, 5.202], "face": "(11-20)", "cells_in_the_ending": 1, "outer_planes_before_relaxing": "Zn₂O₂, Zn₂O₂ at 1.6 Å", "on_the_relaxed_bare_face": "each element's outermost atom lies at a depth of 0.0 Å for O and 0.3 Å for Zn", "note": "The lattice lengths are the unstrained crystal's, and the bare levels the strained film's.", "hse06_gap_eV": 2.52, "r2scan_rvv10_gap_without_spin_orbit_coupling_eV": 1.19, "spin_orbit_coupling_included": true, "bare_ionisation_energy_eV": 7.17, "bare_electron_affinity_eV": 4.65}, "fit": "2 cells of ZnO(11-20) on 1 of RbAgO(101), with [1-10-1] along [1-1-1], in 57.3 Å² and 160 atoms; the film is strained by +2.8% and −4.2% in the plane and +0.6% along its normal", "values": {"valence_offset_eV": -1.55, "conduction_offset_eV": -1.91, "work_of_separation_J_per_m2": 0.82, "shortest_distance_across_A": 1.92, "interface_dipole_eV": 2.08, "alignment": "staggered (type II), with the lower conduction edge in ZnO and the higher valence edge in RbAgO"}, "standard_errors": {"valence_offset_eV": 0.2, "conduction_offset_eV": 0.2, "interface_dipole_eV": 0.2}, "definitions": {"valence_offset_eV": "The film's valence edge less the substrate's.", "conduction_offset_eV": "The film's conduction edge less the substrate's.", "work_of_separation_J_per_m2": "The energy to part the interface into two relaxed slabs, with the film still strained.", "shortest_distance_across_A": "The shortest distance between an atom of the substrate and one of the film.", "interface_dipole_eV": "How far joining raises the film's levels against the substrate's, from where a common vacuum level puts them.", "standard_errors": "Rough allowances for tied endings, a field in a slab, charge in r²SCAN's bands or a semimetal's gap on the k-mesh. They aren't statistical, and leave out the method's own error."}, "search": ["the learned potential PET-MAD, with D3's dispersion, relaxed 32 placings, and has a work of separation of 0.89 J/m² for this one", "RbAgO ends, before relaxing and in one cell of its face, in Rb, O at 1.0 Å, RbAg₂ at 1.7 Å, O₂ at 2.5 Å (the cut goes through a plane of Rb₂, and leaves it partly filled, with Rb)", "ZnO ends, before relaxing and in one cell of its face, in Zn₂O₂, Zn₂O₂ at 1.6 Å"], "other_endings": [], "bonding": "shortest distance across 1.92 Å (Zn–O, the film's atom first); contacts within 1.17 times their covalent radii and 0.7 Å of both atoms' shortest: Zn–O 1.7 per nm² at 1.92 Å, O–Rb 5.2 per nm² at 2.72–3.08 Å, Zn–Ag 1.7 per nm² at 2.93 Å, Zn–Rb 5.2 per nm² at 3.00–3.38 Å", "structure": {"cell_A": [[7.611, 0.0, 0.0], [1.084, 7.534, 0.0], [0.0, 0.0, 56.0]], "symbols": "Rb O Rb Ag Ag O O Ag Ag Rb O Rb Rb O Rb Ag Ag O O Ag Ag Rb O Rb Rb O Rb Ag Ag O O Ag Ag Rb O Rb Rb O Rb Ag Ag O O Ag Ag Rb O Rb Zn Zn O O Zn Zn O O Zn Zn O O Zn Zn O O Zn Zn O O Zn Zn O O Zn Zn O O Zn Zn O O Zn Zn O O Zn Zn O O Zn Zn O O Zn Zn O O Zn Zn O O Zn Zn O O Zn Zn O O Zn Zn O O Zn Zn O O Zn Zn O O Zn Zn O O Zn Zn O O Zn Zn O O Zn Zn O O Zn Zn O O Zn Zn O O Zn Zn O O Zn Zn O O Zn Zn O O Zn Zn O O", "substrate_atoms": 48, "positions_from_the_learned_potential_A": [[5.35, 2.73, 6.93], [5.79, 4.98, 8.02], [1.99, 1.78, 8.58], [7.66, 4.67, 8.72], [5.74, 6.93, 8.58], [1.92, 4.35, 9.48], [4.64, 1.37, 9.22], [6.52, 1.05, 10.03], [1.91, 6.3, 10.12], [4.49, 4.0, 10.32], [0.79, 0.72, 10.79], [3.4, 0.49, 11.83], [0.94, 3.29, 11.9], [3.53, 3.06, 12.9], [8.55, 7.41, 13.42], [5.42, 2.77, 13.62], [3.52, 4.97, 13.62], [7.32, 2.51, 14.35], [3.53, 6.88, 14.35], [5.42, 6.62, 15.07], [7.33, 4.42, 15.07], [2.29, 1.99, 15.28], [7.32, 6.34, 15.79], [2.29, 6.12, 16.84], [6.38, 1.4, 16.84], [1.36, 1.18, 17.88], [6.38, 5.53, 18.4], [3.25, 0.9, 18.6], [1.35, 3.09, 18.6], [5.15, 0.63, 19.33], [1.36, 5.0, 19.33], [3.25, 4.74, 20.05], [5.16, 2.54, 20.05], [0.12, 0.11, 20.26], [5.15, 4.46, 20.77], [7.73, 4.24, 21.84], [5.33, 7.04, 21.79], [7.86, 6.83, 22.87], [4.24, 3.62, 23.48], [2.19, 6.62, 23.48], [6.76, 1.22, 23.59], [4.1, 6.36, 24.17], [6.81, 3.15, 24.25], [0.99, 2.81, 25.14], [3.02, 0.71, 25.0], [6.59, 5.75, 25.26], [2.94, 2.61, 25.86], [2.92, 5.26, 26.43], [1.76, 7.47, 48.82], [2.27, 4.61, 48.81], [6.42, 2.47, 49.07], [3.29, 3.06, 49.07], [2.91, 2.02, 47.48], [7.49, 2.7, 47.48], [0.97, 4.32, 47.42], [1.15, 1.18, 47.42], [0.75, 0.14, 45.79], [2.05, 4.56, 45.79], [6.41, 2.43, 45.82], [3.33, 3.05, 45.82], [2.93, 2.04, 44.19], [7.47, 2.68, 44.19], [0.96, 4.31, 44.19], [1.16, 1.19, 44.19], [0.75, 0.16, 42.56], [2.03, 4.56, 42.56], [6.39, 2.43, 42.56], [3.33, 3.07, 42.56], [2.93, 2.04, 40.94], [7.47, 2.68, 40.94], [0.96, 4.31, 40.94], [1.16, 1.19, 40.94], [0.75, 0.16, 39.31], [2.03, 4.56, 39.31], [6.39, 2.43, 39.31], [3.33, 3.07, 39.31], [2.93, 2.04, 37.69], [7.47, 2.68, 37.69], [0.96, 4.31, 37.68], [1.16, 1.19, 37.69], [0.75, 0.16, 36.06], [2.03, 4.56, 36.06], [6.39, 2.43, 36.06], [3.33, 3.07, 36.06], [2.93, 2.04, 34.43], [7.47, 2.68, 34.43], [0.96, 4.31, 34.43], [1.16, 1.19, 34.43], [0.75, 0.17, 32.81], [2.05, 4.54, 32.83], [6.4, 2.43, 32.8], [3.34, 3.04, 32.77], [2.94, 2.04, 31.11], [7.48, 2.69, 31.2], [0.97, 4.31, 31.2], [1.17, 1.2, 31.2], [0.78, 0.16, 29.57], [2.06, 4.5, 29.58], [6.48, 2.51, 29.5], [3.33, 3.01, 29.42], [3.03, 1.96, 27.67], [7.84, 2.61, 28.09], [0.89, 4.39, 28.0], [1.26, 1.06, 27.95], [5.03, 3.7, 48.82], [5.53, 0.84, 48.81], [3.15, 6.24, 49.07], [7.64, 6.82, 49.07], [7.26, 5.79, 47.48], [4.23, 6.46, 47.48], [4.23, 0.56, 47.42], [5.49, 4.95, 47.42], [5.1, 3.91, 45.79], [5.31, 0.8, 45.79], [3.15, 6.19, 45.82], [7.68, 6.82, 45.82], [7.27, 5.81, 44.19], [4.2, 6.44, 44.19], [4.22, 0.54, 44.19], [5.51, 4.95, 44.19], [5.1, 3.92, 42.56], [5.29, 0.79, 42.56], [3.13, 6.19, 42.56], [7.68, 6.84, 42.56], [7.27, 5.81, 40.94], [4.2, 6.44, 40.94], [4.22, 0.54, 40.94], [5.51, 4.95, 40.94], [5.1, 3.92, 39.31], [5.29, 0.79, 39.31], [3.13, 6.19, 39.31], [7.68, 6.84, 39.31], [7.27, 5.81, 37.69], [4.2, 6.44, 37.69], [4.22, 0.54, 37.68], [5.51, 4.95, 37.69], [5.1, 3.92, 36.06], [5.29, 0.79, 36.06], [3.13, 6.19, 36.06], [7.68, 6.84, 36.06], [7.27, 5.81, 34.43], [4.2, 6.44, 34.43], [4.22, 0.54, 34.43], [5.51, 4.95, 34.43], [5.1, 3.92, 32.81], [5.28, 0.81, 32.81], [3.12, 6.18, 32.83], [7.68, 6.86, 32.84], [7.28, 5.79, 31.29], [4.24, 6.44, 31.28], [4.25, 0.54, 31.15], [5.51, 4.92, 31.16], [5.07, 3.89, 29.47], [5.38, 0.9, 29.54], [3.13, 6.16, 29.65], [7.7, 6.88, 29.69], [7.13, 5.59, 28.44], [4.49, 6.73, 28.48], [4.42, 0.61, 27.9], [5.39, 5.09, 27.96]], "relaxed_positions_A": [[5.35, 2.73, 6.93], [5.79, 4.98, 8.02], [1.99, 1.78, 8.58], [7.66, 4.67, 8.72], [5.74, 6.93, 8.58], [1.92, 4.35, 9.48], [4.64, 1.37, 9.22], [6.52, 1.05, 10.03], [1.91, 6.3, 10.12], [4.49, 4.0, 10.32], [0.79, 0.72, 10.79], [3.4, 0.49, 11.83], [0.94, 3.29, 11.9], [3.53, 3.06, 12.9], [8.55, 7.41, 13.42], [5.42, 2.77, 13.62], [3.52, 4.97, 13.62], [7.32, 2.51, 14.35], [3.53, 6.88, 14.35], [5.42, 6.62, 15.07], [7.33, 4.42, 15.07], [2.29, 1.99, 15.28], [7.32, 6.34, 15.79], [2.29, 6.12, 16.84], [6.38, 1.4, 16.84], [1.36, 1.18, 17.88], [6.38, 5.53, 18.4], [3.25, 0.9, 18.6], [1.35, 3.09, 18.6], [5.15, 0.63, 19.33], [1.36, 5.0, 19.33], [3.25, 4.74, 20.05], [5.16, 2.54, 20.05], [0.12, 0.11, 20.26], [5.15, 4.46, 20.77], [7.74, 4.23, 21.82], [5.31, 7.06, 21.76], [7.85, 6.84, 22.87], [4.22, 3.61, 23.43], [2.17, 6.63, 23.47], [6.75, 1.23, 23.59], [4.08, 6.37, 24.16], [6.78, 3.16, 24.27], [0.94, 2.79, 25.19], [2.98, 0.72, 24.99], [6.59, 5.8, 25.21], [2.91, 2.61, 25.87], [2.91, 5.25, 26.4], [1.78, 7.45, 48.83], [2.29, 4.6, 48.82], [6.44, 2.46, 49.08], [3.31, 3.05, 49.08], [2.93, 2.01, 47.49], [7.51, 2.68, 47.49], [0.99, 4.31, 47.43], [1.17, 1.17, 47.43], [0.77, 0.13, 45.8], [2.07, 4.55, 45.8], [6.43, 2.42, 45.83], [3.35, 3.04, 45.83], [2.95, 2.03, 44.2], [7.49, 2.67, 44.2], [0.98, 4.3, 44.2], [1.18, 1.17, 44.2], [0.77, 0.14, 42.57], [2.05, 4.55, 42.57], [6.41, 2.41, 42.57], [3.35, 3.06, 42.57], [2.95, 2.03, 40.95], [7.49, 2.67, 40.95], [0.98, 4.3, 40.95], [1.18, 1.17, 40.95], [0.77, 0.14, 39.32], [2.05, 4.55, 39.32], [6.41, 2.41, 39.32], [3.35, 3.06, 39.32], [2.95, 2.03, 37.7], [7.49, 2.67, 37.7], [0.98, 4.3, 37.69], [1.18, 1.17, 37.7], [0.77, 0.14, 36.07], [2.05, 4.55, 36.07], [6.41, 2.41, 36.07], [3.35, 3.06, 36.07], [2.95, 2.03, 34.44], [7.49, 2.67, 34.44], [0.98, 4.3, 34.44], [1.18, 1.17, 34.44], [0.77, 0.16, 32.82], [2.07, 4.53, 32.83], [6.42, 2.42, 32.81], [3.36, 3.03, 32.78], [2.95, 2.03, 31.12], [7.5, 2.68, 31.19], [0.99, 4.31, 31.22], [1.18, 1.19, 31.21], [0.78, 0.16, 29.57], [2.07, 4.5, 29.58], [6.5, 2.51, 29.49], [3.34, 3.01, 29.44], [3.04, 1.96, 27.68], [7.84, 2.61, 28.02], [0.89, 4.39, 28.02], [1.27, 1.05, 27.96], [5.05, 3.69, 48.83], [5.56, 0.83, 48.82], [3.17, 6.23, 49.08], [7.66, 6.81, 49.08], [7.28, 5.78, 47.49], [4.25, 6.45, 47.49], [4.25, 0.54, 47.43], [5.51, 4.94, 47.43], [5.12, 3.9, 45.8], [5.33, 0.79, 45.8], [3.17, 6.18, 45.83], [7.7, 6.81, 45.83], [7.29, 5.79, 44.2], [4.23, 6.43, 44.2], [4.24, 0.53, 44.2], [5.53, 4.94, 44.2], [5.12, 3.91, 42.57], [5.31, 0.78, 42.57], [3.15, 6.18, 42.57], [7.7, 6.82, 42.57], [7.29, 5.79, 40.95], [4.23, 6.43, 40.95], [4.24, 0.53, 40.95], [5.53, 4.94, 40.95], [5.12, 3.91, 39.32], [5.31, 0.78, 39.32], [3.15, 6.18, 39.32], [7.7, 6.82, 39.32], [7.29, 5.79, 37.7], [4.23, 6.43, 37.7], [4.24, 0.53, 37.69], [5.53, 4.94, 37.7], [5.12, 3.91, 36.07], [5.31, 0.78, 36.07], [3.15, 6.18, 36.07], [7.7, 6.82, 36.07], [7.29, 5.79, 34.44], [4.23, 6.43, 34.44], [4.24, 0.53, 34.44], [5.53, 4.94, 34.44], [5.12, 3.91, 32.81], [5.3, 0.81, 32.81], [3.13, 6.18, 32.84], [7.69, 6.86, 32.86], [7.29, 5.79, 31.29], [4.26, 6.43, 31.28], [4.25, 0.54, 31.17], [5.53, 4.91, 31.16], [5.08, 3.89, 29.47], [5.4, 0.9, 29.55], [3.13, 6.16, 29.66], [7.7, 6.88, 29.7], [7.13, 5.59, 28.43], [4.49, 6.73, 28.48], [4.42, 0.61, 27.92], [5.39, 5.09, 27.96]], "largest_force_eV_per_A": 0.068}, "notes_on_the_results": {"warnings": ["RbAgO's bare levels, and so the dipole, are those of its partly filled plane, and may be far from a real surface's. So may the line-up, where the crystals hardly bond.", "In r²SCAN's narrower gaps the two crystals' bands overlap, so charge that passes between them may make the offsets too small."]}, "run_times": ["structure search with the learned potential PET-MAD and D3 (160 atoms): 429 s on 16 vCPUs (AMD EPYC).", "r²SCAN+rVV10 potentials and edges of a bulk crystal in our DFT code, 2 runs (4 to 12 atoms): 4 to 6 s each on 16 vCPUs (AMD EPYC).", "HSE06 band edges of a bulk crystal in our DFT code, 2 runs (4 to 12 atoms): 13 to 18 s each on 16 vCPUs (AMD EPYC, Intel Xeon).", "r²SCAN+rVV10 relaxation of a slab in our DFT code, 3 runs (48 to 160 atoms): 35 to 402 s each on 16 vCPUs (Intel Xeon).", "r²SCAN+rVV10 single point of a slab in our DFT code, 3 runs (48 to 160 atoms): 81 to 290 s each on 16 vCPUs (Intel Xeon)."]}